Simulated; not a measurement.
{"property": "local vibrational modes of a defect", "host": "rutile TiO₂", "formula": "TiO2", "defect": "Ga on a site of Ti paired with an interstitial H", "symbol": "Ga_Ti–H_i", "charge": "0", "space_group_of_the_host": "P4_2/mnm", "series": ["Local modes of an interstitial H paired with another defect, in rutile TiO₂", "Local modes of Ga_Ti–H_i in rutile TiO₂, by charge", "Local modes of Ga_Ti–H_i(0) across hosts"], "method": "Every value is calculated by DFT, and not measured, in the plane-wave PAW program VASP 6.6.1, and is in the meta-GGA r²SCAN unless it's under another method's name. The cell has 78 sites, on the lattice of r²SCAN in our DFT code, with one mean-value k-point, a cutoff of 500 eV and the PAW files Ga_d_GW, H_GW, O_GW_new and Ti_sv_GW. Each run began with a rough one in PBEsol. The form and spin that it starts from were the lowest at this charge in HSE06, in a search of many sites, shapes and spins in our DFT code, on an earlier build, in which this charge is stable for some Fermi levels. That leaves out states whose carrier spreads into the host's bands. Such a search misses a lower form in about 4% of cases. r²SCAN relaxed that start, and moved the light atom (H#1) by ±0.02 Å along three axes. The other force constants began as the perfect supercell's in r²SCAN, with guessed springs for new bonds. Those that a local mode needs were then calculated, by further moves along it, until at least 95% of it lay along calculated moves. That analysis is by our own code. To compare methods, the screened hybrid HSE06 and the GGAs PBEsol and RPBE were each set to relax the defect in that cell, and to move it there along the highest of those modes, up to three (only the highest of a degenerate set), allowing for a small change in their shape. All keep that one lattice. Each method's own would change its values. A stretch's anharmonic levels solve Schrödinger's equation on r²SCAN's curve along that mode alone. That leaves out its coupling to bends, rotation and the neighbours' own motion, which matters most for H between two atoms or in a strong hydrogen bond. There is no dispersion term, spin–orbit coupling, temperature or zero-point expansion of the lattice.", "lab_check": "For modes of H, r²SCAN passed a check against 43 measured lines, mostly stretches, in Si, Ge, III–V and II–VI compounds and oxides. Taking the anharmonic fundamental where one is given, it was 3.3% off on average and 12% at worst, and its changes between defects in one host were 15% off, with the right sign in all 61 that were over 3%. Ten of those stretches have only a harmonic value, which was 5% too high on average. With the same anharmonic shifts, HSE06 was about 4% off (mostly too high), PBEsol 6% (mostly too low) and RPBE 3%. Over both H and heavier atoms, 45 isotope shifts were 4.6% off. Most of the measured lines were read in abstracts, reviews and tables, and no mode in a gap of the host's bands was among them.", "known_error": "In 95 defects in oxides, nitrides and other crystals with wide gaps, a cell of about twice this size changed local modes by 0.5% on average and 2.6% at most, but for one that relaxed otherwise. A 2×2×2 k-mesh changed those of about 120 defects by 0.2% on average and 3% at most. Harder PAW files at 950 eV changed 115 defects' modes by 0.5% on average and 7% at most. Moving every atom changed three defects' by at most 0.2%. A mode near a band's edge can count as local in one cell and not in another, and one can be missed if it's weakly localised, above all in a gap, or if it lies mostly on a displaced neighbour. Under 1,000 cm⁻¹ HSE06's values, which come from its forces, are now and then rough. ", "definitions": "A local mode here lies outside the perfect crystal's phonon bands (over 1% above their top, or in a gap and 2.5% clear of them), and has at least 30% of its kinetic energy on the light atoms and their neighbours. The defect's other atoms may have modes of their own, which are given apart, and only where they were calculated and lie over 2% above the bands. The point group is that of the atoms within about 3 Å of the defect, to 0.05 Å. Modes that it makes degenerate are given as one, at their mean, since the cell's shape and its k-points can split them, and can lower the point group too. Wavenumbers are harmonic unless they're called anharmonic, and are for each element's commonest isotope. Whether a mode shows in infrared absorption or Raman scattering isn't calculated. A light atom's force constants and own wavenumbers are with every other atom held, along its three principal axes, and aren't lines of a spectrum. Its quartiles are those of the wavenumbers among which its kinetic energy along that axis is shared once all atoms move. Inside the host's bands these are rough, since they rest mostly on the perfect crystal's force constants, and are no sharp lines. A small v is a vacancy.", "notes": ["In r²SCAN the perfect supercell has unstable modes, down to 63i cm⁻¹, so the host may itself distort about the defect.", "HSE06 gave no result. Its relaxation stopped with forces of 0.06 eV/Å."], "structure_in_r²SCAN": {"shape": "One Ga lies on a 6-fold site of Ti, with 6 O at 1.95 to 2.02 Å and 1 H at 2.39 Å. One H lies between the sites, with 1 O at 0.98 Å. Those two atoms are 2.39 Å apart.", "point_group": "C1", "atoms_Å": {"H#1": "0.000 0.000 0.000", "O#2": "0.757 0.617 -0.013", "Ti#3": "-0.529 2.320 -0.028", "Ga#4": "1.842 -0.217 -1.505", "O#5": "-1.842 -1.040 -0.008"}, "largest_force_left_eV/Å": 0.01}, "electrons_in_r²SCAN": {"net_spin_μB": 0, "least_gap_within_one_spin_at_the_k_point_eV": 2.6, "energies_of_other_net_spins_above_it_unrelaxed_eV": {"2 μB": 2.6}}, "top_of_the_host's_phonon_bands_in_r²SCAN": "835 cm⁻¹, from the force constants of a perfect cell of 144 sites. Those lack the long-range field of the longest longitudinal optical waves, which may lie higher, or in a gap. Without that field a gap among the optical bands can also close, and a mode in it then isn't listed.", "local_modes": [{"r²SCAN_wavenumber_cm⁻¹": 3538, "degeneracy": 1, "lies": "324% above the host's phonon bands", "motion": "It mainly stretches O#2–H#1.", "shares_of_its_kinetic_energy": {"H#1": 0.94, "O#2": 0.06}, "moves_for_a_longest_of_1": {"H#1": "-0.77 -0.64 0.01", "O#2": "0.05 0.04 0.00"}, "changes_of_bonds_with_those_moves": {"H#1–O#2": 1.06, "H#1–Ti#3": 0.45}, "direction_of_H#1's_move": "89° from the c axis", "isotopes_in_r²SCAN": [{"change": "D in place of H at H#1", "wavenumber_cm⁻¹": 2574, "shift_cm⁻¹": -964.2, "ratio_of_H's_to_D's": 1.375}, {"change": "¹⁸O in place of ¹⁶O at O#2", "wavenumber_cm⁻¹": 3527, "shift_cm⁻¹": -11.2}], "anharmonic_in_r²SCAN": {"fundamental_cm⁻¹": 3337, "change_from_the_harmonic_%": -5.7, "first_overtone_cm⁻¹": 6453, "fundamental_with_D_cm⁻¹": 2469, "ratio_of_H's_to_D's": 1.351, "change_in_O#2–H#1_in_Å_and_energy_in_eV": ["-0.255 2.897", "-0.128 0.493", "0.000 0.000", "0.128 0.263", "0.255 0.789", "0.383 1.331", "0.510 1.774"], "notes": ["Of the terms that are left out, the neighbours' giving way to its mean pull would by itself lower it by roughly 1%."]}, "by_method_cm⁻¹": {"r²SCAN": 3538, "PBEsol": 3341, "RPBE": 3456}, "methods'_range_as_%_of_their_mean": 5.7}, {"r²SCAN_wavenumber_cm⁻¹": 1066, "degeneracy": 1, "lies": "28% above the host's phonon bands", "motion": "H#1 moves across its bond to O#2: a bend, or wag.", "shares_of_its_kinetic_energy": {"H#1": 0.94, "O#2": 0.03}, "moves_for_a_longest_of_1": {"H#1": "0.63 -0.77 -0.10"}, "changes_of_bonds_with_those_moves": {"H#1–Ti#3": 0.9}, "direction_of_H#1's_move": "84° from the c axis", "isotopes_in_r²SCAN": [{"change": "D in place of H at H#1", "no_value": "It then mixes with other modes, or no longer counts as local."}, {"change": "¹⁸O in place of ¹⁶O at O#2", "wavenumber_cm⁻¹": 1064, "shift_cm⁻¹": -1.8}], "by_method_cm⁻¹": {"r²SCAN": 1066, "PBEsol": 1017, "RPBE": 1037}, "methods'_range_as_%_of_their_mean": 4.7}], "light_atoms_in_r²SCAN": [{"atom": "H#1", "neighbours_Å": {"O#2": 0.976, "Ti#3": 2.38}, "angle_between_them_°": 64, "nearest_N_O_or_F_that_it_faces": "O#5, at 2.12 Å from it and 3.08 Å from O#2, with an angle of 170° at the H", "principal_axes": [{"axis": "-0.77 -0.64 0.01", "force_constant_eV/Å²": 43.8, "own_wavenumber_cm⁻¹": 3436, "quartiles_cm⁻¹": [3540, 3540, 3540]}, {"axis": "-0.64 0.77 0.09", "force_constant_eV/Å²": 4.03, "own_wavenumber_cm⁻¹": 1042, "quartiles_cm⁻¹": [1070, 1070, 1070]}, {"axis": "0.07 -0.06 1.00", "force_constant_eV/Å²": 2.11, "own_wavenumber_cm⁻¹": 754, "quartiles_cm⁻¹": [730, 810, 820]}], "harmonic_zero_point_energy_saved_by_D_meV": 92}], "bonds_by_method_Å": {"H#1–O#2": {"r²SCAN": 0.976, "PBEsol": 0.994, "RPBE": 0.982}, "H#1···O#5": {"r²SCAN": 2.116, "PBEsol": 2.07, "RPBE": 2.088}}, "host_crystal": {"primitive_cell_Å": ["0.0000 0.0000 2.9532", "4.5962 0.0000 0.0000", "0.0000 4.5962 0.0000"], "supercell_matrices": {"78 sites": [[-1, -2, 0], [3, 0, -1], [0, -1, 2]]}}, "run_times": ["r²SCAN relaxation, force constants and local modes, in VASP, in the small cell (79 atoms): 6,526 s on 16 vCPUs (Intel Xeon).", "another method's or cell's relaxation and displacements, in VASP, with no result: 6,795 s on 32 vCPUs (AMD EPYC).", "PBEsol relaxation and displacements, in VASP, in the small cell (79 atoms): 1,112 s on 16 vCPUs (AMD EPYC).", "RPBE relaxation and displacements, in VASP, in the small cell (79 atoms): 2,962 s on 16 vCPUs (AMD EPYC).", "r²SCAN single point at another spin, in VASP, in the small cell (79 atoms): 532 s on 16 vCPUs (AMD EPYC)."]}